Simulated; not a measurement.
{"formula": "Mg4B6O12S", "space_group": "I-43m", "property": "Bader charges", "method": {"name": "r²SCAN, with Bader's analysis of the density", "program": "our DFT code", "known_error": "In our tests on over 100 crystals, our DFT code's and VASP's mean charges of an element differed by 0.01 e in the median, and by about 0.3 e at most, in perchlorates, where our DFT code's match a calculation with all the electrons."}, "notes": ["A Bader charge is not an oxidation state: in a salt it's usually smaller, and in an alloy it also counts how the atoms share the space.", "Our own script averages the atoms' charges, and gives any maximum of the density on a bond between two like atoms of a non-metal or metalloid to those atoms.", "The remaining notes are on the crystal's structure and ground state.", "The gap in r²SCAN is typically 20 to 30% too narrow, by our tests."], "structure": {"cell": {"a": 7.682}, "sites": [["Mg", "8c", 0.1803, 0.1803, 0.1803], ["B", "12d", 0.25, 0.5, 0], ["O", "24g", 0.1451, 0.1451, 0.4303], ["S", "2a", 0, 0, 0]], "relaxed_in": "r²SCAN", "starting_structure": "a guess, made by putting other elements into another crystal's structure, and relaxing or resizing it with learned potentials"}, "values": {"mean_charges_e": {"Mg": 1.74, "B": 2.45, "O": -1.67, "S": -1.65}, "mean_basin_volumes_Å3": {"Mg": 5.2, "B": 1.2, "O": 13.5, "S": 37.0}}, "ground_state": {"method": "r²SCAN", "program": "our DFT code", "energy_above_hull_meV_per_atom": 0, "magnetic_order": "none"}, "run_times": {"this_property": ["Our DFT code, r²SCAN single point with Bader charges (23 atoms, 6×6×6 k-mesh): 33 s on 4 vCPUs (AMD EPYC)."]}}